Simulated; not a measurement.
{"formula": "La2Ni3Al5", "space_group": "Cmc2_1", "property": "Bader charges", "method": {"name": "r²SCAN, with Bader's analysis of the density", "program": "our DFT code", "known_error": "In our tests on over 100 crystals, our DFT code's and VASP's mean charges of an element differed by 0.01 e in the median, and by about 0.3 e at most, in perchlorates, where our DFT code's match a calculation with all the electrons."}, "notes": ["Sites are numbered by element in the order of the structure's list, and are given only where an element's atoms differ by 0.05 e or more.", "A Bader charge is not an oxidation state: in a salt it's usually smaller, and in an alloy it also counts how the atoms share the space.", "Our own script averages the atoms' charges, and gives any maximum of the density on a bond between two like atoms of a non-metal or metalloid to those atoms.", "Electrons between the atoms, as in an electride, count as an atom's unless the density has a maximum there."], "values": {"mean_charges_e": {"La": 1.21, "Ni": -2.16, "Al": 0.81}, "charges_of_unlike_sites_e": {"Ni1": -1.71, "Ni2": -2.66, "Ni3": -2.11, "Al1": 0.79, "Al2": 0.99, "Al3": 0.72, "Al4": 0.94, "Al5": 0.63}, "mean_basin_volumes_Å3": {"La": 21.0, "Ni": 23.4, "Al": 13.3}}, "structure": {"cell": {"a": 4.219, "b": 24.956, "c": 6.784}, "sites": [["La", "4a", 0, 0.0275, 0], ["La", "4a", 0, 0.3253, 0.0826], ["Ni", "4a", 0, 0.1093, 0.7638], ["Ni", "4a", 0, 0.2704, 0.5942], ["Ni", "4a", 0, 0.4475, 0.7943], ["Al", "4a", 0, 0.0978, 0.3895], ["Al", "4a", 0, 0.2071, 0.902], ["Al", "4a", 0, 0.2128, 0.2863], ["Al", "4a", 0, 0.367, 0.5643], ["Al", "4a", 0, 0.4448, 0.1587]], "relaxed_in": "r²SCAN", "starting_structure": "a guess, made by putting other elements into a known structure and scaling its cell"}, "ground_state": {"method": "r²SCAN", "program": "our DFT code", "energy_above_hull_meV_per_atom": 158, "magnetic_order": "none"}, "run_times": {"this_property": ["Our DFT code, r²SCAN single point with Bader charges (20 atoms, 336 k-points): 28 s on 16 vCPUs (AMD EPYC)."]}}